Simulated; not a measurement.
{"subject": "A substitution in water: the Si–O bond of Si(OH)₃–OH, attacked in water by H₃O⁺ (hydrolysis), with 4 further water molecules", "context": "The molecule can be a dissolved product of etching. The etchant is met in acid baths. Clusters and etchants are crossed systematically, so this needn't be a workable etch, and one step's rate isn't a film's etch rate.", "cluster_smiles": "O[Si:1](O)(O)[OH:2]", "etchant_smiles": "[OH3+:3]", "numbered_atoms": "1 is the centre, 2 leaves it, and 3 or an atom like it attacks. Protons on N, O, S and halogens are free to move, so the names are of the starting forms.", "total_charge": 1, "method": {"search": "A learned potential (OrbMol-v2), with a correction for the solvent that we fitted to DFT, searched at random for the complexes, intermediates and saddles, with protons passing directly or by way of the other molecules. It kept only paths on which the named etchant breaks the named bond, though a water may bind the centre too, and which leave the cluster's other bonds whole. So an attack by another of the molecules, on another bond or on a capping group may be faster. Most of that search ran on a quicker network that we taught to copy the potential, which then refined the lowest. All structures are closed shells, so no path by way of radicals, or of the solid's own electrons and holes, was searched.", "structures_and_vibrations": "B3LYP-D4 in PySCF, in a C-PCM continuum of water with SMD's radii (but at least 2 Å for metals), then converged the lowest candidates, followed each saddle downhill to both its ends by relaxations in short steps, and gave the vibrations, by differences of its forces. Its basis is def2-SVP on H to F, and def2-TZVP on heavier atoms without the main groups' f functions, with diffuse functions on N, chalcogens and halogens. Every structure, vibration and energy here is from DFT or beyond. ", "energies": "Final energies are single points by PySCF, in the def2-TZVPD basis with density fitting, in SMD's continuum of water at 25 °C, with SMD18's radii for Br and I and at least 2 Å for each metal. Elements past Kr have def2's scalar-relativistic core potentials, and there is no other relativity, no spin–orbit coupling and no counterpoise correction. The second continuum is C-PCM, with 1.2 times the van der Waals radii (1.32 Å for H, and at least 2.4 Å for metals) and no surface tensions. The values in a vacuum are on the same structures. There most ions with two or more negative charges don't bind their last electrons, which only the basis holds in. CCSD(T) is a composite estimate of its basis limit in a vacuum, with ωB97M-V's solvation energy added: Hartree–Fock in quadruple zeta, MP2's correlation extrapolated from triple and quadruple zeta (both by PySCF), and Psi4's DLPNO-CCSD(T) less its local MP2 in triple zeta, with its normal cut-offs, but for a tight one on pairs and looser ones on triples. The bases are jun-cc-pV(n+d)Z for H, B to F and Al to Cl, cc-pwCVnZ for the d block, and aug-cc-pwCVnZ less its highest diffuse shell for the heavier p block, with core potentials from Cu on. The d block's outer cores and the heavier p block's d shells are correlated, and other cores are frozen. On 14 small reactions of ours, the local approximation was 0.014 eV (0.6% of their mean size) from canonical CCSD(T) on average, and at most 0.04 eV (3%), and bound every complex a little too weakly.", "charges_and_bond_orders": "Charges, Wiberg's bond orders (both in intrinsic atomic orbitals) and frontier levels are ωB97M-V's in SMD. Atoms are numbered by their lines in that point's own structure, and angles are in degrees.", "free_energies": "A free energy adds to each method's energy the zero-point and thermal terms of a rigid rotor and harmonic oscillator, with Grimme's free-rotor entropy for soft modes, at 1 mol/L. Each state is the lowest arrangement that was found for it, with no symmetry number or entropy of conformers, so values are for one bond. Changes of conformer and of hydrogen bonds, the moves of protons away from an intermediate's centre or within the reactants' and products' complexes, and a metal's uptake of water are all taken to be fast.", "barriers_and_rates": "The barrier is the largest rise in free energy along the path, from the separate reactants, their complex, or any intermediate that is reached before that rise's top. B3LYP-D4, with estimated thermal terms, judges which minima off the path are so reached. But where such a minimum seemed deep enough to raise the barrier, and its way in lay within about 30 kJ/mol of that top, ωB97M-V at 25 °C settles it for all methods. Every method's barrier is along the path that is lowest by ωB97M-V, which needn't be its own lowest. Rates are Eyring's, with no tunnelling or recrossing. The continuum is that of pure water at 25 °C at every temperature, which is a rough stand-in for a hot or concentrated bath, and its own entropy is counted in the energy. Bringing molecules together costs a gas's entropy here, so a barrier from the separate reactants probably grows too fast with temperature, by roughly 15 kJ/mol in 100 K, and these rates give no reliable activation energy."}, "known_errors": "These calculations missed their check against measurements, in every method. On 31 measured rates of molecules in water, ωB97M-V's barriers are 13 kJ/mol (17%) off on average, which is over a hundredfold in rate. It orders 49 of 53 clearly different pairs of molecules' rates rightly, but its differences are about as far off as the measured ones are large. Against 19 etch rates of Si, Ge and their compounds, each taken as one site's barrier, it's 27 kJ/mol (30%) off, and orders only 16 of 21 clear pairs rightly, so it doesn't predict selectivities. Its 22 activation energies are 30 kJ/mol (51%) too low on average. No molecule tested an oxidation, fluoride's attack on Si, or any bond of Si or Ge but Si–O, and nothing tested HfO₂, ZrO₂, a low-k film or any III–V compound but AlN. For Si–O bonds, ωB97M-V's barriers are 13 kJ/mol (19%) too high on average for four methylsiloxanes with H₃O⁺ and OH⁻, but 30 (30%) too low against six etch rates of silica. H₃O⁺ has to stay beside the bond, and one of its own few waters attacks, so its barrier is probably higher than in a bath. Water's own path also runs in such a bath, so a barrier above water's doesn't mean that this etchant slows the step. In our own tests, three new searches in place of the one, with an earlier and less thorough way of following them up, moved 102 barriers by 4 kJ/mol (6%) on average, 13 of them by over 10, and by at most 26. Converging and vibrating the structures again in a triple-zeta basis on every atom moved 21 smaller cases' barriers by 1.2 kJ/mol (1.4%) on average, and by at most 4. The forces leave out the grid's response. Adding it, on a finer grid, moved 34 structures' free energies by 0.3 kJ/mol on average (0.4% of a typical barrier), and by at most 3.", "separate_reactants": {"about": "The zero of every level is the cluster alone at 1 mol/L, and the etchant together with its waters at 1 mol/L, each in the continuum.", "cluster": {"centre": "Si2", "centre's_charge": 1.97, "centre's_neighbours": [{"atoms": "Si2–O5", "group": "OH, which leaves", "length_ang": 1.635, "bond_order": 0.75, "charge": -0.92, "hydrogen_bonds_accepted": 0}, {"atoms": "Si2–O1", "group": "OH", "length_ang": 1.635, "bond_order": 0.75, "charge": -0.92, "hydrogen_bonds_accepted": 0, "angle_from_the_leaving_atom": 114}, {"atoms": "Si2–O3", "group": "OH", "length_ang": 1.635, "bond_order": 0.75, "charge": -0.92, "hydrogen_bonds_accepted": 0, "angle_from_the_leaving_atom": 101}, {"atoms": "Si2–O4", "group": "OH", "length_ang": 1.635, "bond_order": 0.75, "charge": -0.92, "hydrogen_bonds_accepted": 0, "angle_from_the_leaving_atom": 114}], "highest_filled_eV": -11.397, "lowest_empty_eV": 0.559}, "etchant_with_its_waters": {"molecules": "H₃O⁺ + 4 H₂O", "highest_filled_eV": -11.973}}, "mechanism": "associative: the centre takes a new group, and the bond breaks afterwards", "lowest_path_found": [{"point": "the reactants' complex", "molecules": "SiH₄O₄ + H₃O⁺ + 4 H₂O", "energy_without_thermal_terms_by_ωB97M-V_kJ_per_mol": -43.5, "centre": "Si2", "centre's_charge": 1.95, "centre's_neighbours": [{"atoms": "Si2–O5", "group": "OH, which leaves", "length_ang": 1.638, "bond_order": 0.73, "charge": -0.91, "hydrogen_bonds_accepted": 1}, {"atoms": "Si2–O1", "group": "OH", "length_ang": 1.624, "bond_order": 0.77, "charge": -0.93, "hydrogen_bonds_accepted": 0, "angle_from_the_leaving_atom": 114}, {"atoms": "Si2–O3", "group": "OH", "length_ang": 1.651, "bond_order": 0.71, "charge": -0.89, "hydrogen_bonds_accepted": 1, "angle_from_the_leaving_atom": 110}, {"atoms": "Si2–O4", "group": "OH", "length_ang": 1.63, "bond_order": 0.77, "charge": -0.91, "hydrogen_bonds_accepted": 0, "angle_from_the_leaving_atom": 104}]}, {"point": "saddle 1", "what": "Between the two ends of its descents, Si2–O7 forms and H14 moves from O8 to O5.", "unstable_mode_per_cm": "482i", "that_mode_mostly_changes": ["O8–H14", "O5–H14"], "free_energy_at_25_C_kJ_per_mol": {"ωB97M-V": 60.5, "PBE0-D3(BJ)": 61.7, "r²SCAN-D4": 56.4, "LC-ωPBE-D3(BJ)": 63.3, "CCSD(T)": 65.9, "ωB97M-V in C-PCM": 57.4}, "energy_without_thermal_terms_by_ωB97M-V_kJ_per_mol": 4.9, "note": "By ωB97M-V, with the thermal terms, it lies under a neighbouring minimum, and so is no barrier from that side.", "centre": "Si2", "centre's_charge": 1.9, "centre's_neighbours": [{"atoms": "Si2–O5", "group": "OH₂, which leaves", "length_ang": 1.755, "bond_order": 0.52, "charge": -0.76, "hydrogen_bonds_accepted": 0}, {"atoms": "Si2–O1", "group": "OH", "length_ang": 1.632, "bond_order": 0.77, "charge": -0.92, "hydrogen_bonds_accepted": 0, "angle_from_the_leaving_atom": 92}, {"atoms": "Si2–O3", "group": "OH", "length_ang": 1.644, "bond_order": 0.75, "charge": -0.91, "hydrogen_bonds_accepted": 0, "angle_from_the_leaving_atom": 94}, {"atoms": "Si2–O4", "group": "OH", "length_ang": 1.648, "bond_order": 0.73, "charge": -0.89, "hydrogen_bonds_accepted": 1, "angle_from_the_leaving_atom": 96}, {"atoms": "Si2–O7", "group": "OH₂", "length_ang": 2.196, "bond_order": 0.26, "charge": -0.73, "hydrogen_bonds_accepted": 0, "angle_from_the_leaving_atom": 177}], "other_changing_bonds": [{"atoms": "O5–H14", "length_ang": 1.186, "bond_order": 0.43}, {"atoms": "O8–H14", "length_ang": 1.229, "bond_order": 0.4}]}, {"point": "intermediate 1", "what": "an adduct", "molecules": "SiH₇O₅⁺ + 4 H₂O", "free_energy_at_25_C_kJ_per_mol": {"ωB97M-V": 63.2, "PBE0-D3(BJ)": 63.4, "r²SCAN-D4": 58.7, "LC-ωPBE-D3(BJ)": 64.0, "CCSD(T)": 67.8, "ωB97M-V in C-PCM": 61.6}, "energy_without_thermal_terms_by_ωB97M-V_kJ_per_mol": -7.3, "centre": "Si2", "centre's_charge": 1.9, "centre's_neighbours": [{"atoms": "Si2–O5", "group": "OH₂, which leaves", "length_ang": 1.861, "bond_order": 0.43, "charge": -0.71, "hydrogen_bonds_accepted": 0}, {"atoms": "Si2–O1", "group": "OH", "length_ang": 1.646, "bond_order": 0.75, "charge": -0.91, "hydrogen_bonds_accepted": 0, "angle_from_the_leaving_atom": 88}, {"atoms": "Si2–O3", "group": "OH", "length_ang": 1.663, "bond_order": 0.7, "charge": -0.89, "hydrogen_bonds_accepted": 1, "angle_from_the_leaving_atom": 90}, {"atoms": "Si2–O4", "group": "OH", "length_ang": 1.648, "bond_order": 0.74, "charge": -0.91, "hydrogen_bonds_accepted": 0, "angle_from_the_leaving_atom": 94}, {"atoms": "Si2–O7", "group": "OH₂", "length_ang": 1.861, "bond_order": 0.43, "charge": -0.7, "hydrogen_bonds_accepted": 0, "angle_from_the_leaving_atom": 179}]}, {"point": "saddle 2", "what": "Between the two ends of its descents, Si2–O5 breaks, H16 moves from O6 to O7 and H25 moves from O10 to O6.", "unstable_mode_per_cm": "528i", "that_mode_mostly_changes": ["O10–H25", "O6–H25"], "free_energy_at_25_C_kJ_per_mol": {"ωB97M-V": 68.9, "PBE0-D3(BJ)": 67.4, "r²SCAN-D4": 60.4, "LC-ωPBE-D3(BJ)": 70.2}, "energy_without_thermal_terms_by_ωB97M-V_kJ_per_mol": 1.4, "centre": "Si2", "centre's_charge": 1.9, "centre's_neighbours": [{"atoms": "Si2–O5", "group": "OH₂, which leaves", "length_ang": 2.007, "bond_order": 0.35, "charge": -0.71, "hydrogen_bonds_accepted": 0}, {"atoms": "Si2–O1", "group": "OH", "length_ang": 1.66, "bond_order": 0.71, "charge": -0.89, "hydrogen_bonds_accepted": 1, "angle_from_the_leaving_atom": 89}, {"atoms": "Si2–O3", "group": "OH", "length_ang": 1.645, "bond_order": 0.75, "charge": -0.91, "hydrogen_bonds_accepted": 0, "angle_from_the_leaving_atom": 88}, {"atoms": "Si2–O4", "group": "OH", "length_ang": 1.66, "bond_order": 0.71, "charge": -0.89, "hydrogen_bonds_accepted": 1, "angle_from_the_leaving_atom": 86}, {"atoms": "Si2–O10", "group": "OH", "length_ang": 1.764, "bond_order": 0.52, "charge": -0.77, "hydrogen_bonds_accepted": 1, "angle_from_the_leaving_atom": 179}], "other_changing_bonds": [{"atoms": "O6–H25", "length_ang": 1.207, "bond_order": 0.42}, {"atoms": "O7–H16", "length_ang": 1.598, "bond_order": 0.16}, {"atoms": "O10–H25", "length_ang": 1.208, "bond_order": 0.41}]}, {"point": "the products' complex", "molecules": "SiH₄O₄ + H₃O⁺ + 4 H₂O", "free_energy_at_25_C_kJ_per_mol": {"ωB97M-V": 19.8, "PBE0-D3(BJ)": 13.5, "r²SCAN-D4": 13.2, "LC-ωPBE-D3(BJ)": 20.7, "CCSD(T)": 23.1, "ωB97M-V in C-PCM": 20.0}, "energy_without_thermal_terms_by_ωB97M-V_kJ_per_mol": -42.7, "centre": "Si2", "centre's_charge": 1.96, "centre's_neighbours": [{"atoms": "Si2–O5", "group": "OH₂, which leaves", "length_ang": 3.814, "bond_order": 0, "charge": -0.74, "hydrogen_bonds_accepted": 1}, {"atoms": "Si2–O1", "group": "OH", "length_ang": 1.634, "bond_order": 0.76, "charge": -0.91, "hydrogen_bonds_accepted": 0}, {"atoms": "Si2–O3", "group": "OH", "length_ang": 1.638, "bond_order": 0.74, "charge": -0.91, "hydrogen_bonds_accepted": 1}, {"atoms": "Si2–O4", "group": "OH", "length_ang": 1.625, "bond_order": 0.78, "charge": -0.93, "hydrogen_bonds_accepted": 0}, {"atoms": "Si2–O7", "group": "OH", "length_ang": 1.643, "bond_order": 0.71, "charge": -0.89, "hydrogen_bonds_accepted": 1}]}], "barrier": {"at_25_C_kJ_per_mol": {"ωB97M-V": 68.9, "PBE0-D3(BJ)": 67.4, "r²SCAN-D4": 60.4}, "range_over_the_methods_kJ_per_mol": 15.4, "that_range_as_percent_of_ωB97M-V's_barrier": 22, "by_ωB97M-V_it_runs": "from the separate reactants to saddle 2", "its_parts_by_ωB97M-V_kJ_per_mol": {"energy_in_a_vacuum": -16.1, "the_continuum": 17.5, "zero_point_energy": 10.1, "thermal_enthalpy": -5.5, "minus_T_times_entropy": 63.0}, "the_same_rise_by_the_structures'_B3LYP-D4_kJ_per_mol": 76.2}, "rates": [{"celsius": 25, "barrier_by_ωB97M-V_kJ_per_mol": 68.9, "log10_of_the_rate_per_second_with_1_mol_per_L_of_etchant": {"ωB97M-V": 0.7, "PBE0-D3(BJ)": 1.0, "r²SCAN-D4": 2.2, "LC-ωPBE-D3(BJ)": 0.5, "CCSD(T)": -0.5, "ωB97M-V in C-PCM": 0.2}, "log10_of_the_dilute_rate_constant_from_the_separate_reactants_by_ωB97M-V_L_per_mol_s": 0.7}, {"celsius": 80, "barrier_by_ωB97M-V_kJ_per_mol": 80.6, "log10_of_the_rate_per_second_with_1_mol_per_L_of_etchant": {"ωB97M-V": 0.9, "PBE0-D3(BJ)": 1.2, "r²SCAN-D4": 2.2, "LC-ωPBE-D3(BJ)": 0.8, "CCSD(T)": -0.1, "ωB97M-V in C-PCM": 0.5}}, {"celsius": 160, "barrier_by_ωB97M-V_kJ_per_mol": 97.5, "log10_of_the_rate_per_second_with_1_mol_per_L_of_etchant": {"ωB97M-V": 1.2, "PBE0-D3(BJ)": 1.4, "r²SCAN-D4": 2.2, "LC-ωPBE-D3(BJ)": 1.0, "CCSD(T)": 0.4, "ωB97M-V in C-PCM": 0.8}}], "another_path": {"mechanism": "associative: the centre takes a new group, and the bond breaks afterwards", "points": ["the reactants' complex", "saddle 1", "intermediate 1", {"point": "saddle 3", "what": "Between the two ends of its descents, H25 moves from O10 to O6.", "unstable_mode_per_cm": "546i", "that_mode_mostly_changes": ["O10–H25", "O6–H25"], "free_energy_at_25_C_kJ_per_mol": {"ωB97M-V": 66.9, "PBE0-D3(BJ)": 64.2, "r²SCAN-D4": 57.2, "LC-ωPBE-D3(BJ)": 67.5, "CCSD(T)": 73.9, "ωB97M-V in C-PCM": 68.4}, "energy_without_thermal_terms_by_ωB97M-V_kJ_per_mol": -1.8, "note": "By ωB97M-V, with the thermal terms, it lies under a neighbouring minimum, and so is no barrier from that side.", "centre": "Si2", "centre's_charge": 1.9, "centre's_neighbours": [{"atoms": "Si2–O5", "group": "OH₂, which leaves", "length_ang": 1.942, "bond_order": 0.38, "charge": -0.71, "hydrogen_bonds_accepted": 0}, {"atoms": "Si2–O1", "group": "OH", "length_ang": 1.662, "bond_order": 0.71, "charge": -0.89, "hydrogen_bonds_accepted": 1, "angle_from_the_leaving_atom": 88}, {"atoms": "Si2–O3", "group": "OH", "length_ang": 1.668, "bond_order": 0.69, "charge": -0.89, "hydrogen_bonds_accepted": 1, "angle_from_the_leaving_atom": 87}, {"atoms": "Si2–O4", "group": "OH", "length_ang": 1.648, "bond_order": 0.75, "charge": -0.91, "hydrogen_bonds_accepted": 0, "angle_from_the_leaving_atom": 89}, {"atoms": "Si2–O10", "group": "OH", "length_ang": 1.778, "bond_order": 0.51, "charge": -0.78, "hydrogen_bonds_accepted": 1, "angle_from_the_leaving_atom": 179}], "other_changing_bonds": [{"atoms": "O6–H25", "length_ang": 1.194, "bond_order": 0.43}, {"atoms": "O10–H25", "length_ang": 1.223, "bond_order": 0.4}]}, {"point": "intermediate 2", "what": "an adduct", "molecules": "SiH₆O₅ + H₃O⁺ + 3 H₂O", "free_energy_at_25_C_kJ_per_mol": {"ωB97M-V": 74.3, "PBE0-D3(BJ)": 73.3, "r²SCAN-D4": 67.8, "LC-ωPBE-D3(BJ)": 77.3, "CCSD(T)": 80.0, "ωB97M-V in C-PCM": 77.7}, "energy_without_thermal_terms_by_ωB97M-V_kJ_per_mol": -5.6, "centre": "Si2", "centre's_charge": 1.89, "centre's_neighbours": [{"atoms": "Si2–O5", "group": "OH₂, which leaves", "length_ang": 1.976, "bond_order": 0.35, "charge": -0.7, "hydrogen_bonds_accepted": 0}, {"atoms": "Si2–O1", "group": "OH", "length_ang": 1.684, "bond_order": 0.66, "charge": -0.87, "hydrogen_bonds_accepted": 1, "angle_from_the_leaving_atom": 85}, {"atoms": "Si2–O3", "group": "OH", "length_ang": 1.675, "bond_order": 0.68, "charge": -0.89, "hydrogen_bonds_accepted": 1, "angle_from_the_leaving_atom": 86}, {"atoms": "Si2–O4", "group": "OH", "length_ang": 1.658, "bond_order": 0.74, "charge": -0.91, "hydrogen_bonds_accepted": 0, "angle_from_the_leaving_atom": 83}, {"atoms": "Si2–O10", "group": "OH", "length_ang": 1.722, "bond_order": 0.62, "charge": -0.9, "hydrogen_bonds_accepted": 1, "angle_from_the_leaving_atom": 178}]}, {"point": "saddle 4", "what": "Between the two ends of its descents, Si2–O5 breaks and H16 moves from O6 to O7.", "unstable_mode_per_cm": "123i", "that_mode_mostly_changes": ["Si2–O5"], "free_energy_at_25_C_kJ_per_mol": {"ωB97M-V": 67.1, "PBE0-D3(BJ)": 66.4, "r²SCAN-D4": 61.1, "LC-ωPBE-D3(BJ)": 69.1, "CCSD(T)": 74.6, "ωB97M-V in C-PCM": 69.0}, "energy_without_thermal_terms_by_ωB97M-V_kJ_per_mol": -0.1, "note": "By ωB97M-V, with the thermal terms, it lies under a neighbouring minimum, and so is no barrier from that side.", "centre": "Si2", "centre's_charge": 1.91, "centre's_neighbours": [{"atoms": "Si2–O5", "group": "OH₂, which leaves", "length_ang": 2.199, "bond_order": 0.25, "charge": -0.73, "hydrogen_bonds_accepted": 0}, {"atoms": "Si2–O1", "group": "OH", "length_ang": 1.645, "bond_order": 0.74, "charge": -0.91, "hydrogen_bonds_accepted": 0, "angle_from_the_leaving_atom": 84}, {"atoms": "Si2–O3", "group": "OH", "length_ang": 1.665, "bond_order": 0.69, "charge": -0.88, "hydrogen_bonds_accepted": 1, "angle_from_the_leaving_atom": 82}, {"atoms": "Si2–O4", "group": "OH", "length_ang": 1.644, "bond_order": 0.75, "charge": -0.91, "hydrogen_bonds_accepted": 0, "angle_from_the_leaving_atom": 84}, {"atoms": "Si2–O10", "group": "OH", "length_ang": 1.709, "bond_order": 0.6, "charge": -0.86, "hydrogen_bonds_accepted": 1, "angle_from_the_leaving_atom": 178}], "other_changing_bonds": [{"atoms": "O6–H16", "length_ang": 1.073, "bond_order": 0.57}, {"atoms": "O7–H16", "length_ang": 1.409, "bond_order": 0.26}]}, "the products' complex"], "barrier_at_25_C_kJ_per_mol": {"ωB97M-V": 74.3, "PBE0-D3(BJ)": 73.3, "r²SCAN-D4": 67.8, "LC-ωPBE-D3(BJ)": 77.3, "CCSD(T)": 80.0, "ωB97M-V in C-PCM": 77.7}}, "other_saddles_or_held_points": {"about": "These are the structures' own B3LYP-D4 energies, with no thermal terms, above the reactants' complex. None is on the paths above.", "list": [{"between": ["the reactants' complex", "an adduct"], "is_a_saddle": true, "energy_kJ_per_mol": 55.2, "changing_bonds_ang": ["Si–O 2.17"]}, {"between": ["intermediate 1", "an adduct"], "is_a_saddle": true, "energy_kJ_per_mol": 60.2, "changing_bonds_ang": ["O–H 1.24", "O–H 1.18"]}]}, "starts_in_the_search": 9655, "series": ["Si–OH, with OH or OSiH₃ on the centre, in which what changes is the number of OSiH₃ groups on the centre", "Si–OH, with OH or F on the centre, in which what changes is the number of F groups on the centre", "Si(OH)₃ bound to a precursor's leftover group, in which what changes is the group that leaves", "Si–OH, with OH or CH₃ on the centre, in which what changes is the number of CH₃ groups on the centre", "Si(OH)₃–OH with each etchant"], "structures_ang": {"the separate cluster": ["O -0.570 -1.533 0.011", "Si 0.000 -0.001 0.001", "O -1.111 1.107 -0.460", "O 1.263 -0.134 -1.029", "O 0.416 0.558 1.480", "H -1.345 -1.737 0.555", "H -1.536 1.007 -1.324", "H 1.793 0.654 -1.218", "H 1.091 0.079 1.984"], "the reactants' complex": ["O 1.641 -1.300 0.410", "Si 0.168 -1.763 0.914", "O -0.607 -2.377 -0.409", "O 0.332 -2.838 2.128", "O -0.717 -0.553 1.575", "O -1.792 1.120 -0.337", "O 0.889 1.579 2.397", "O -0.782 -0.380 -2.374", "O 0.437 2.388 0.018", "O 1.581 0.649 -1.515", "H 1.720 -0.617 -0.300", "H -1.494 -2.751 -0.290", "H 0.947 -3.580 2.021", "H -1.225 0.025 0.955", "H -0.508 2.039 -0.121", "H -1.628 0.643 -1.189", "H -2.681 1.503 -0.386", "H 0.511 2.143 3.090", "H 0.303 0.790 2.344", "H -0.769 -1.231 -1.883", "H -1.104 -0.580 -3.266", "H 0.672 2.137 0.993", "H 0.998 1.793 -0.591", "H 0.810 0.317 -2.041", "H 2.296 0.842 -2.142"], "saddle 1": ["O 1.314 -0.487 -0.965", "Si 0.738 0.846 -0.218", "O 1.731 2.045 0.308", "O -0.818 0.833 0.324", "O 0.398 1.645 -1.743", "O -2.810 -0.016 -1.407", "O 1.290 -0.113 1.679", "O -1.150 0.651 -3.305", "O -1.110 0.085 2.958", "O 2.026 -2.554 0.730", "H 1.564 -1.284 -0.450", "H 2.116 1.912 1.186", "H -1.022 0.566 1.248", "H -0.332 1.154 -2.538", "H -2.972 -0.964 -1.279", "H -2.167 0.238 -0.702", "H 0.222 2.599 -1.706", "H 1.579 -1.048 1.567", "H 0.552 -0.128 2.332", "H -1.866 0.294 -2.686", "H -0.752 -0.115 -3.753", "H -1.624 -0.700 3.206", "H -1.314 0.756 3.630", "H 2.941 -2.876 0.756", "H 1.467 -3.341 0.828"], "intermediate 1": ["O -1.639 -2.561 0.976", "Si -0.782 -1.280 0.399", "O -1.422 0.254 0.460", "O 0.699 -1.470 -0.299", "O -0.098 -1.064 2.117", "O -0.110 1.936 -1.316", "O -1.488 -1.494 -1.310", "O 1.613 0.729 2.498", "O -0.460 -0.067 -3.131", "O 2.259 1.714 0.091", "H -2.108 -3.115 0.336", "H -1.420 0.691 1.326", "H 1.474 -1.403 0.277", "H 0.136 -1.865 2.615", "H 1.444 1.880 -0.441", "H -0.693 1.475 -0.670", "H -0.505 2.810 -1.459", "H -2.452 -1.394 -1.398", "H -1.052 -0.947 -2.083", "H 0.620 -0.319 2.300", "H 1.254 1.447 3.042", "H -0.245 0.752 -2.616", "H 0.391 -0.413 -3.444", "H 1.853 1.144 1.620", "H 2.730 2.561 0.109"], "saddle 2": ["O -0.837 0.580 -1.071", "Si -1.266 -0.730 -0.146", "O -2.611 -1.617 -0.479", "O -0.207 -1.236 1.026", "O -0.245 -1.913 -1.404", "O -1.011 2.167 2.044", "O 1.262 0.912 2.176", "O 1.904 1.334 -0.498", "O 2.252 -1.223 -1.483", "O -2.142 0.334 0.956", "H -0.496 0.394 -1.958", "H -2.511 -2.441 -0.976", "H 0.402 -1.957 0.807", "H -0.599 -2.042 -2.300", "H 0.744 -1.678 -1.503", "H -0.066 1.801 2.151", "H -0.951 2.939 1.456", "H 0.834 0.058 1.948", "H 1.689 1.167 1.327", "H 0.949 1.364 -0.706", "H 2.289 2.125 -0.905", "H 2.655 -1.233 -2.365", "H 2.257 -0.277 -1.198", "H -2.695 -0.109 1.619", "H -1.601 1.278 1.482"], "the products' complex": ["O -2.564 0.933 -2.170", "Si -1.408 0.290 -1.210", "O -0.132 1.298 -1.019", "O -2.043 -0.143 0.222", "O 0.251 -3.062 -0.461", "O -0.179 0.025 2.216", "O -0.903 -1.073 -1.975", "O 0.196 2.584 1.341", "O 2.403 0.251 -0.774", "O 1.588 -1.425 0.976", "H -2.908 1.815 -1.966", "H 1.538 0.657 -1.019", "H -1.451 -0.168 1.012", "H -0.231 -2.441 -1.057", "H 0.012 0.986 2.088", "H -0.342 -0.108 3.163", "H -0.060 1.848 -0.196", "H -0.606 -1.035 -2.897", "H -0.436 -3.554 0.016", "H -0.464 3.245 1.608", "H 1.055 3.025 1.444", "H 1.977 -0.778 0.271", "H 2.737 -0.166 -1.585", "H 1.043 -2.124 0.449", "H 0.926 -0.882 1.523"], "saddle 3": ["O -0.265 -1.334 0.866", "Si -1.239 -0.667 -0.305", "O -0.696 0.719 -1.058", "O -2.598 -1.447 -0.816", "O -0.207 -1.657 -1.619", "O -1.040 1.815 2.361", "O 1.286 0.697 2.117", "O 1.995 1.240 -0.530", "O 2.332 -1.319 -1.411", "O -2.170 0.275 0.880", "H 0.337 -2.048 0.610", "H -1.158 1.532 -0.804", "H -2.497 -2.186 -1.433", "H -0.472 -1.529 -2.545", "H 0.815 -1.541 -1.590", "H -0.070 1.499 2.324", "H -1.064 2.714 1.991", "H 1.682 1.032 1.280", "H 0.865 -0.142 1.832", "H 1.054 1.209 -0.818", "H 2.377 2.032 -0.938", "H 2.398 -0.368 -1.147", "H 2.814 -1.395 -2.250", "H -2.855 -0.206 1.370", "H -1.625 1.073 1.631"], "intermediate 2": ["O 0.216 -1.318 0.851", "Si -1.216 -0.838 0.105", "O -1.132 0.539 -0.846", "O -2.465 -1.915 -0.057", "O -0.513 -1.791 -1.477", "O -0.180 2.021 2.415", "O 1.744 0.776 1.358", "O 1.478 1.443 -1.131", "O 1.799 -0.996 -2.388", "O -1.793 0.031 1.475", "H 0.732 -2.014 0.416", "H -1.561 1.306 -0.437", "H -3.207 -1.764 0.547", "H 0.361 -1.474 -1.883", "H -1.149 -1.898 -2.204", "H 1.044 1.364 1.865", "H -0.196 2.039 3.385", "H 1.783 1.146 0.410", "H 1.267 -0.108 1.245", "H 0.505 1.277 -1.153", "H 1.616 2.343 -1.468", "H 1.857 -0.064 -2.075", "H 1.861 -0.950 -3.354", "H -1.986 -0.504 2.260", "H -0.861 1.349 2.143"], "saddle 4": ["O -0.355 -1.462 0.698", "Si -1.341 -0.713 -0.386", "O -0.718 0.619 -1.165", "O -2.582 -1.551 -1.065", "O -0.124 -1.779 -1.876", "O -1.162 1.811 2.307", "O 1.296 1.508 2.152", "O 1.892 1.110 -0.450", "O 2.480 -1.377 -1.494", "O -2.279 0.172 0.735", "H 0.285 -2.115 0.383", "H -1.186 1.447 -0.968", "H -2.359 -2.257 -1.688", "H -0.321 -1.505 -2.787", "H 0.866 -1.660 -1.772", "H -0.100 1.677 2.230", "H -1.379 2.718 2.025", "H 1.570 1.355 1.206", "H 1.565 0.711 2.638", "H 0.976 1.037 -0.812", "H 2.294 1.876 -0.890", "H 2.852 -1.968 -0.820", "H 2.437 -0.488 -1.068", "H -2.969 -0.318 1.208", "H -1.640 1.150 1.660"]}, "run_times": ["search by a learned potential (OrbMol-v2) plus a model of solvation (25 atoms): 773 s on 32 vCPUs (AMD EPYC).", "convergence of saddles, with the descents to their ends, by B3LYP-D4 in C-PCM water, in PySCF, 6 runs (25 atoms): 417 to 575 s each on 8 vCPUs (AMD EPYC, Intel Xeon).", "relaxation of the lowest candidates by B3LYP-D4 in C-PCM water, in PySCF, 4 runs (25 atoms): 220 to 309 s each on 8 vCPUs (AMD EPYC, Intel Xeon).", "vibrations by B3LYP-D4 in C-PCM water, in PySCF, 8 runs (25 atoms): 509 to 761 s each on 16 vCPUs (AMD EPYC, Intel Xeon).", "search by a learned potential (OrbMol-v2) plus a model of solvation, 2 runs (3 to 9 atoms): 10 to 208 s each on 4 vCPUs (AMD EPYC).", "relaxation of the lowest candidates by B3LYP-D4 in C-PCM water, in PySCF, 3 runs (3 to 16 atoms): 17 to 140 s each on 4 vCPUs (AMD EPYC).", "vibrations by B3LYP-D4 in C-PCM water, in PySCF, 3 runs (3 to 16 atoms): 7 to 362 s each on 4 vCPUs (AMD EPYC).", "search by a learned potential (OrbMol-v2) plus a model of solvation (16 atoms): 562 s on 16 vCPUs (AMD EPYC).", "def2-TZVPD single points in PySCF, in four functionals in SMD water, and in ωB97M-V also in C-PCM and a vacuum, 11 runs (3 to 25 atoms): 18 to 820 s each on 4 vCPUs (AMD EPYC, Intel Xeon)."]}